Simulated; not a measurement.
{"property": "local vibrational modes of a defect", "host": "crystalline InGaZnO₄, with Ga and Zn ordered in rows", "formula": "InGaZnO4", "defect": "Al on a site of Zn", "symbol": "Al_Zn", "charge": "+1", "space_group_of_the_host": "P2/m", "series": ["Local modes of an atom on a site of Zn in crystalline InGaZnO₄, with Ga and Zn ordered in rows", "Local modes of Al_Zn in crystalline InGaZnO₄, with Ga and Zn ordered in rows, by charge", "Local modes of Al_Zn(+1) across hosts"], "method": "Every value is calculated by DFT, and not measured, in the plane-wave PAW program VASP 6.6.1, and is in the meta-GGA r²SCAN unless it's under another method's name. The cell has 84 sites, on the lattice of r²SCAN in our DFT code, with one mean-value k-point, a cutoff of 500 eV and the PAW files Al, Ga_d_GW, In_d, O_GW_new and Zn_GW. Its charge has a uniform background, and its forces no correction for that. Each run began with a rough one in PBEsol, from neutral atoms, whose mismatch in charge can set off a BRMIX warning there. The form and spin that it starts from were the lowest at this charge in HSE06, in a search of many sites, shapes and spins in our DFT code, on an earlier build, in which this charge is stable for some Fermi levels. That leaves out states whose carrier spreads into the host's bands. Such a search misses a lower form in about 4% of cases. r²SCAN relaxed that start, and moved the light atom (Al#1) by ±0.02 Å along three axes. The other force constants began as the perfect supercell's in r²SCAN, with guessed springs for new bonds. Those that a local mode needs were then calculated, by further moves along it, until at least 95% of it lay along calculated moves. That analysis is by our own code. To compare methods, the screened hybrid HSE06 and the GGAs PBEsol and RPBE were each set to relax the defect in that cell, and to move it there along the highest of those modes, up to three (only the highest of a degenerate set), allowing for a small change in their shape. All keep that one lattice. Each method's own would change its values. There is no dispersion term, spin–orbit coupling, temperature or zero-point expansion of the lattice.", "lab_check": "For modes of heavier atoms, r²SCAN passed a check against 45 measured lines in semiconductors, with none in an oxide. It found no mode for one. Its harmonic values of the rest were 2.0% off on average and 9% at worst, and its changes between defects in one host were 8% off, with the right sign in 269 of the 270 that were over 3%. HSE06 was about 2% off, and PBEsol and RPBE 3 to 4% too low. Over both H and heavier atoms, 45 isotope shifts were 4.6% off. Most of the measured lines were read in abstracts, reviews and tables, and no mode in a gap of the host's bands was among them.", "known_error": "In 95 defects in oxides, nitrides and other crystals with wide gaps, a cell of about twice this size changed local modes by 0.5% on average and 2.6% at most, but for one that relaxed otherwise. A 2×2×2 k-mesh changed those of about 120 defects by 0.2% on average and 3% at most. Harder PAW files at 950 eV changed 115 defects' modes by 0.5% on average and 7% at most. Moving every atom changed three defects' by at most 0.2%. A mode near a band's edge can count as local in one cell and not in another, and one can be missed if it's weakly localised, above all in a gap, or if it lies mostly on a displaced neighbour. Under 1,000 cm⁻¹ HSE06's values, which come from its forces, are now and then rough. ", "definitions": "A local mode here lies outside the perfect crystal's phonon bands (over 1% above their top, or in a gap and 2.5% clear of them), and has at least 30% of its kinetic energy on the light atoms and their neighbours. The defect's other atoms may have modes of their own, which are given apart, and only where they were calculated and lie over 2% above the bands. The point group is that of the atoms within about 3 Å of the defect, to 0.05 Å. Modes that it makes degenerate are given as one, at their mean, since the cell's shape and its k-points can split them, and can lower the point group too. Wavenumbers are harmonic unless they're called anharmonic, and are for each element's commonest isotope. Whether a mode shows in infrared absorption or Raman scattering isn't calculated. A light atom's force constants and own wavenumbers are with every other atom held, along its three principal axes, and aren't lines of a spectrum. Its quartiles are those of the wavenumbers among which its kinetic energy along that axis is shared once all atoms move. Inside the host's bands these are rough, since they rest mostly on the perfect crystal's force constants, and are no sharp lines. A small v is a vacancy.", "structure_in_r²SCAN": {"shape": "One Al lies on a 5-fold site of Zn, with 5 O at 1.79 to 2.23 Å.", "point_group": "Cs", "atoms_Å": {"Al#1": "0.000 0.000 0.000", "O#2": "1.558 -0.845 0.272", "O#3": "0.039 1.773 0.269", "O#4": "-1.568 -0.903 0.238", "O#5": "-0.032 -0.027 -1.843", "O#6": "0.053 0.034 2.231"}, "largest_force_left_eV/Å": 0.006}, "electrons_in_r²SCAN": {"net_spin_μB": 0, "least_gap_within_one_spin_at_the_k_point_eV": 2.88, "energies_of_other_net_spins_above_it_unrelaxed_eV": {"2 μB": 2.88}}, "top_of_the_host's_phonon_bands_in_r²SCAN": "697 cm⁻¹, from the force constants of a perfect cell of 168 sites. Those lack the long-range field of the longest longitudinal optical waves, which may lie higher, or in a gap. Without that field a gap among the optical bands can also close, and a mode in it then isn't listed.", "local_modes": [{"r²SCAN_wavenumber_cm⁻¹": 731, "degeneracy": 1, "lies": "5% above the host's phonon bands, but so near them that the longest longitudinal optical waves, which the cell lacks, may reach it", "shares_of_its_kinetic_energy": {"O#2": 0.32, "Al#1": 0.3, "O#3": 0.21}, "moves_for_a_longest_of_1": {"Al#1": "-0.42 0.62 0.00", "O#2": "0.92 -0.39 0.09", "O#3": "-0.07 -0.81 -0.08", "O#4": "0.07 -0.09 0.00", "O#5": "0.02 -0.03 -0.04", "O#6": "0.06 -0.08 0.02"}, "changes_of_bonds_with_those_moves": {"Al#1–O#2": 1.65, "Al#1–O#3": -1.42}, "by_method_cm⁻¹": {"r²SCAN": 731, "HSE06": 732, "PBEsol": 702, "RPBE": 725}, "methods'_range_as_%_of_their_mean": 4.1}, {"r²SCAN_wavenumber_cm⁻¹": 723, "degeneracy": 1, "lies": "4% above the host's phonon bands, but so near them that the longest longitudinal optical waves, which the cell lacks, may reach it", "shares_of_its_kinetic_energy": {"O#3": 0.32, "O#2": 0.23, "Al#1": 0.2, "O#5": 0.02, "O#4": 0.02}, "moves_for_a_longest_of_1": {"Al#1": "-0.48 -0.36 -0.02", "O#2": "0.82 -0.17 0.05", "O#3": "0.28 0.96 0.07", "O#4": "0.22 0.14 -0.03", "O#5": "0.03 0.03 -0.27", "O#6": "0.08 0.06 0.16"}, "changes_of_bonds_with_those_moves": {"Al#1–O#2": 1.05, "Al#1–O#3": 1.33, "Al#1–O#4": -0.85, "Al#1–O#5": 0.24, "Al#1–O#6": 0.19}, "by_method_cm⁻¹": {"r²SCAN": 723, "HSE06": 725, "PBEsol": 693, "RPBE": 715}, "methods'_range_as_%_of_their_mean": 4.5}], "light_atoms_in_r²SCAN": [{"atom": "Al#1", "neighbours_Å": {"O#2": 1.793, "O#3": 1.794, "O#4": 1.825, "O#5": 1.844, "O#6": 2.231}, "principal_axes": [{"axis": "-0.53 0.85 0.00", "force_constant_eV/Å²": 26.7, "own_wavenumber_cm⁻¹": 519, "quartiles_cm⁻¹": [350, 410, 730]}, {"axis": "0.85 0.53 0.05", "force_constant_eV/Å²": 25.4, "own_wavenumber_cm⁻¹": 506, "quartiles_cm⁻¹": [370, 410, 670]}, {"axis": "-0.05 -0.03 1.00", "force_constant_eV/Å²": 13.2, "own_wavenumber_cm⁻¹": 365, "quartiles_cm⁻¹": [170, 340, 410]}]}], "bonds_by_method_Å": {"mean from Al#1 to O#2, O#3, O#4 and O#5": {"r²SCAN": 1.814, "HSE06": 1.814, "PBEsol": 1.828, "RPBE": 1.817}}, "host_crystal": {"primitive_cell_Å": ["6.6346 0.0248 0.0275", "-1.6479 2.8543 0.0000", "1.6985 0.9806 8.6074"], "supercell_matrices": {"84 sites": [[1, 2, -1], [0, -2, -1], [-1, 2, 0]]}}, "run_times": ["r²SCAN relaxation, force constants and local modes, in VASP, in the small cell (84 atoms): 8,689 s on 16 vCPUs (Intel Xeon).", "HSE06 relaxation and displacements, in VASP, in the small cell (84 atoms): 6,169 s on 32 vCPUs (AMD EPYC).", "PBEsol relaxation and displacements, in VASP, in the small cell (84 atoms): 534 s on 16 vCPUs (AMD EPYC).", "RPBE relaxation and displacements, in VASP, in the small cell (84 atoms): 1,127 s on 16 vCPUs (AMD EPYC).", "r²SCAN single point at another spin, in VASP, in the small cell (84 atoms): 639 s on 16 vCPUs (AMD EPYC)."]}